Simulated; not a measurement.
{"material": "R-3m NaInSe₂(01-12) on C2/c Bi₂Se₃O₁₀(100)", "family": "junctions of semiconductors and insulators", "design": {"substrate": "Bi2Se3O10", "film": "NaInSe2", "fit": 1}, "method": "One abrupt interface between two stoichiometric slabs in vacuum, at 0 K, with the film strained to the substrate. Indices are on the axes of each space group's standard setting. Each crystal was relaxed beforehand in r²SCAN+rVV10 in VASP. The learned potential PET-MAD ranked its faces and endings, and with D3 chose the arrangement, and but for magnetic metals and some other magnets set the film's thinning and inner displacements and each slab's far face, which DFT holds as they are. r²SCAN+rVV10 in our DFT code (PAW, 480 eV, dipole correction) relaxed up to 6 Å on each side of the interface, and the same atoms of each slab alone, for up to three pairs of endings. The values are those of the pair with the highest work of separation less the cost of its two cuts, which is the potential's less what the bare slabs gain in DFT. Band edges are those of the unstrained bulk crystals in HSE06, plus any spin–orbit shift, lined up by the atoms' potentials in each slab's middle, and followed to the interface along any field there. The spin–orbit shifts of Bi₂Se₃O₁₀ are HSE06's own, on that build. They're how far the whole zone's edges move, against the mean potential, when the coupling is turned on. The spin–orbit shifts of NaInSe₂ are from r²SCAN in VASP.", "check_against_measurements": {"summary": "The valence offsets were compared with published measurements on 103 pairs, whatever face was measured, and the conduction offsets on 40, many of them derived from measured gaps. They were 0.91 and 0.93 eV off (root mean square). Half of the valence offsets were within 0.38 eV, but 19 missed by over 1 eV, and the worst by 3.9 eV. Sorted afterwards, those with a face that is said to be made neutral by a partly filled plane, or with a warning of a field, did no better than predicting no change, and those with a gap of over 6 eV were about 1.2 eV off. The work and the dipole are unchecked. About a fifth of the library was added after this comparison: most of its magnets, ordered alloys and semimetals, every crystal of over 24 atoms, and those with Pr, Nd or a noble gas.", "properties": {"valence offset": {"bar": "missed, with a mean error in a change of 0.92 eV, against a bar of 0.35 and 1.76 for predicting no change", "least_change_taken_as_resolved": "0.95 eV"}, "conduction offset": {"bar": "missed, with a mean error in a change of 0.70 eV, against a bar of 0.35 and 1.42 for predicting no change", "least_change_taken_as_resolved": "0.95 eV"}}}, "known_limit": "Our DFT code often warns that a k-mesh, which is shifted off Γ, lacks the crystal's symmetry. For 107 bulk crystals with that warning, the HSE06 gaps were within 0.1 eV of VASP's. Its effect on the slabs is untested.", "warnings": ["Only those faces of Bi₂Se₃O₁₀ that have small cells were tried, so it may have one of lower energy.", "Nothing tests how far the two crystals would react in time, or whether this interface could be grown. Other faces, endings or oxygen contents can give very different values."], "caution": "Some of these results are doubtful; see the notes after them.", "substrate": {"formula": "Bi2Se3O10", "space_group": "C2/c", "lattice_lengths_A": [15.754, 7.417, 8.029], "face": "(100)", "cells_in_the_ending": 1, "outer_planes_before_relaxing": "O, SeO at 1.2 Å, O at 1.6 Å, O at 2.7 Å (the cut goes through a plane of Se₂O₄, and leaves it partly filled, with SeO₂)", "on_the_relaxed_bare_face": "each element's outermost atom lies at a depth of 0.0 Å for O, 0.7 Å for Se and 3.1 Å for Bi", "hse06_gap_eV": 4.45, "r2scan_rvv10_gap_without_spin_orbit_coupling_eV": 3.95, "spin_orbit_coupling_included": true, "bare_ionisation_energy_eV": 9.11, "bare_electron_affinity_eV": 4.66}, "film": {"formula": "NaInSe2", "space_group": "R-3m", "lattice_lengths_A": [3.979, 3.979, 20.692], "face": "(01-12)", "cells_in_the_ending": 1, "outer_planes_before_relaxing": "Se, NaIn at 1.6 Å (the cut goes through a plane of Se₂, and leaves it partly filled, with Se)", "on_the_relaxed_bare_face": "each element's outermost atom lies at a depth of 0.0 Å for Se, 1.5 Å for In and 1.6 Å for Na", "note": "The lattice lengths are the unstrained crystal's, and the bare levels the strained film's.", "hse06_gap_eV": 1.78, "r2scan_rvv10_gap_without_spin_orbit_coupling_eV": 1.46, "spin_orbit_coupling_included": true, "bare_ionisation_energy_eV": 6.49, "bare_electron_affinity_eV": 4.71}, "fit": "2 cells of NaInSe₂(01-12) on 1 of Bi₂Se₃O₁₀(100), with [01-1-1] along [010], in 59.5 Å² and 146 atoms; the film is strained by +2.0% and +0.9% in the plane and −0.8% along its normal", "values": {"valence_offset_eV": 2.1, "conduction_offset_eV": -0.57, "work_of_separation_J_per_m2": 0.74, "shortest_distance_across_A": 2.32, "interface_dipole_eV": -0.52, "alignment": "straddling (type I), with the lower conduction edge in NaInSe₂ and the higher valence edge in NaInSe₂"}, "standard_errors": {}, "definitions": {"valence_offset_eV": "The film's valence edge less the substrate's.", "conduction_offset_eV": "The film's conduction edge less the substrate's.", "work_of_separation_J_per_m2": "The energy to part the interface into two relaxed slabs, with the film still strained.", "shortest_distance_across_A": "The shortest distance between an atom of the substrate and one of the film.", "interface_dipole_eV": "How far joining raises the film's levels against the substrate's, from where a common vacuum level puts them."}, "search": ["the learned potential PET-MAD, with D3's dispersion, relaxed 32 placings, and has a work of separation of 0.74 J/m² for this one", "Bi₂Se₃O₁₀ ends, before relaxing and in one cell of its face, in O, SeO at 1.2 Å, O at 1.6 Å, O at 2.7 Å (the cut goes through a plane of Se₂O₄, and leaves it partly filled, with SeO₂)", "NaInSe₂ ends, before relaxing and in one cell of its face, in Se, NaIn at 1.6 Å (the cut goes through a plane of Se₂, and leaves it partly filled, with Se)"], "other_endings": [], "bonding": "shortest distance across 2.32 Å (In–O, the film's atom first); contacts within 1.17 times their covalent radii and 0.7 Å of both atoms' shortest: In–O 1.7 per nm² at 2.32 Å, Na–O 6.7 per nm² at 2.35–2.57 Å, Se–Bi 1.7 per nm² at 2.97 Å", "structure": {"cell_A": [[7.417, 0.0, 0.0], [0.0, 8.029, 0.0], [0.0, 0.0, 60.48]], "symbols": "O O Se O O Se Se O O Bi Bi O O O O O O O O Bi Bi O O Se Se O O O O Se Se O O O O Se Se O O Bi Bi O O O O O O O O Bi Bi O O Se Se O O O O Se Se O O O O Se Se O O Bi Bi O O O O O O O O Bi Bi O O Se Se O O Se O O Se Na In Se Se Na In Se Se Na In Se Se Na In Se Se Na In Se Se Na In Se Se Na In Se Se Na In Se Se Na In Se Se Na In Se Se Na In Se Se Na In Se Se Na In Se Se Na In Se", "substrate_atoms": 90, "positions_from_the_learned_potential_A": [[2.73, 4.58, 7.39], [4.83, 6.29, 7.92], [4.05, 4.92, 8.25], [5.05, 3.59, 8.46], [3.58, 4.99, 9.93], [0.42, 3.93, 9.8], [6.62, 7.86, 9.85], [0.79, 5.57, 10.06], [6.05, 1.4, 9.68], [2.53, 6.81, 10.75], [4.64, 2.9, 10.64], [1.56, 3.02, 10.69], [5.45, 7.11, 10.86], [0.48, 0.03, 11.05], [6.56, 3.88, 11.02], [2.88, 0.78, 12.31], [4.52, 4.75, 12.49], [2.05, 5.73, 12.54], [5.4, 1.63, 12.56], [0.95, 1.98, 12.63], [6.29, 6.1, 12.7], [2.7, 3.25, 13.31], [4.59, 7.27, 13.5], [3.15, 4.85, 13.55], [4.2, 0.91, 13.5], [0.09, 3.87, 13.97], [7.33, 7.89, 13.97], [1.73, 1.31, 15.08], [5.69, 5.33, 15.08], [0.84, 7.97, 15.34], [6.58, 3.96, 15.34], [5.69, 2.59, 15.6], [1.73, 6.6, 15.6], [7.33, 0.03, 16.72], [0.09, 4.04, 16.72], [4.26, 6.97, 17.13], [3.15, 2.96, 17.13], [4.65, 0.6, 17.19], [2.77, 4.62, 17.19], [6.34, 1.84, 18.0], [1.08, 5.86, 18.0], [5.46, 6.21, 18.09], [1.96, 2.2, 18.09], [4.43, 3.03, 18.35], [2.98, 7.05, 18.35], [6.69, 3.91, 19.61], [0.73, 7.92, 19.61], [5.66, 0.73, 19.86], [1.75, 4.74, 19.86], [4.79, 5.1, 19.96], [2.63, 1.08, 19.96], [6.48, 6.34, 20.76], [0.94, 2.32, 20.76], [6.86, 8.0, 20.82], [0.55, 3.98, 20.82], [3.8, 6.91, 21.24], [3.62, 2.9, 21.24], [5.43, 4.35, 22.35], [1.98, 0.34, 22.35], [4.54, 2.98, 22.61], [2.87, 7.0, 22.61], [1.98, 5.63, 22.87], [5.43, 1.61, 22.87], [3.62, 3.07, 23.98], [3.8, 7.08, 23.98], [0.55, 1.99, 24.49], [7.0, 6.1, 24.43], [0.96, 3.64, 24.62], [6.54, 7.73, 24.4], [2.74, 4.91, 25.21], [4.83, 0.82, 25.24], [1.59, 1.15, 25.54], [5.75, 5.35, 25.34], [0.8, 6.14, 25.7], [6.56, 2.2, 25.55], [3.42, 6.81, 27.07], [4.44, 3.54, 26.69], [1.99, 3.87, 27.09], [5.81, 7.91, 27.1], [1.55, 0.1, 27.57], [6.54, 4.14, 27.0], [3.25, 1.46, 27.46], [5.54, 5.64, 28.43], [3.27, 3.13, 27.93], [4.75, 7.14, 28.2], [0.53, 2.06, 28.47], [5.56, 2.81, 29.05], [6.81, 1.93, 29.68], [6.46, 0.38, 30.04], [7.15, 2.76, 31.07], [0.0, 4.65, 53.09], [4.96, 0.68, 51.47], [0.72, 6.66, 51.55], [2.19, 0.7, 50.07], [6.19, 6.7, 49.7], [3.61, 6.7, 48.28], [0.02, 0.69, 48.26], [1.09, 6.73, 46.69], [5.21, 4.68, 46.6], [2.59, 0.68, 45.02], [6.3, 6.7, 45.02], [7.4, 0.71, 43.44], [4.09, 6.68, 43.36], [1.48, 6.71, 41.78], [5.19, 0.68, 41.78], [6.29, 6.73, 40.2], [2.98, 4.68, 40.11], [0.37, 0.68, 38.53], [4.08, 6.7, 38.53], [5.18, 0.71, 36.96], [1.87, 6.68, 36.87], [6.7, 6.7, 35.29], [2.95, 0.7, 35.25], [4.14, 6.71, 33.8], [0.72, 4.71, 33.7], [5.44, 0.67, 32.13], [2.0, 6.77, 32.2], [2.66, 0.68, 30.5], [0.0, 0.63, 53.09], [4.96, 4.69, 51.47], [0.72, 2.65, 51.55], [2.19, 4.72, 50.07], [6.19, 2.68, 49.7], [3.61, 2.69, 48.28], [0.02, 4.7, 48.26], [1.09, 2.71, 46.69], [5.21, 0.66, 46.6], [2.59, 4.7, 45.02], [6.3, 2.69, 45.02], [7.4, 4.72, 43.44], [4.09, 2.67, 43.36], [1.48, 2.69, 41.78], [5.19, 4.7, 41.78], [6.29, 2.71, 40.2], [2.98, 0.66, 40.11], [0.37, 4.7, 38.53], [4.08, 2.69, 38.53], [5.18, 4.72, 36.96], [1.87, 2.67, 36.87], [6.64, 2.72, 35.23], [2.94, 4.68, 35.27], [4.04, 2.7, 33.69], [0.7, 0.66, 33.64], [5.36, 4.58, 30.67], [1.87, 2.81, 32.0], [2.44, 4.91, 30.44]], "relaxed_positions_A": [[2.73, 4.58, 7.39], [4.83, 6.29, 7.92], [4.05, 4.92, 8.25], [5.05, 3.59, 8.46], [3.58, 4.99, 9.93], [0.42, 3.93, 9.8], [6.62, 7.86, 9.85], [0.79, 5.57, 10.06], [6.05, 1.4, 9.68], [2.53, 6.81, 10.75], [4.64, 2.9, 10.64], [1.56, 3.02, 10.69], [5.45, 7.11, 10.86], [0.48, 0.03, 11.05], [6.56, 3.88, 11.02], [2.88, 0.78, 12.31], [4.52, 4.75, 12.49], [2.05, 5.73, 12.54], [5.4, 1.63, 12.56], [0.95, 1.98, 12.63], [6.29, 6.1, 12.7], [2.7, 3.25, 13.31], [4.59, 7.27, 13.5], [3.15, 4.85, 13.55], [4.2, 0.91, 13.5], [0.09, 3.87, 13.97], [7.33, 7.89, 13.97], [1.73, 1.31, 15.08], [5.69, 5.33, 15.08], [0.84, 7.97, 15.34], [6.58, 3.96, 15.34], [5.69, 2.59, 15.6], [1.73, 6.6, 15.6], [7.33, 0.03, 16.72], [0.09, 4.04, 16.72], [4.26, 6.97, 17.13], [3.15, 2.96, 17.13], [4.65, 0.6, 17.19], [2.77, 4.62, 17.19], [6.34, 1.84, 18.0], [1.08, 5.86, 18.0], [5.46, 6.21, 18.09], [1.96, 2.2, 18.09], [4.43, 3.03, 18.35], [2.98, 7.05, 18.35], [6.69, 3.91, 19.61], [0.73, 7.92, 19.61], [5.66, 0.73, 19.86], [1.75, 4.74, 19.86], [4.79, 5.1, 19.96], [2.63, 1.08, 19.96], [6.48, 6.34, 20.76], [0.94, 2.32, 20.76], [6.86, 8.0, 20.82], [0.55, 3.98, 20.82], [3.8, 6.91, 21.24], [3.62, 2.9, 21.24], [5.43, 4.35, 22.35], [1.98, 0.34, 22.35], [4.54, 2.98, 22.61], [2.87, 7.0, 22.61], [1.98, 5.63, 22.87], [5.43, 1.61, 22.87], [3.62, 3.07, 23.98], [3.8, 7.08, 23.98], [0.57, 1.99, 24.53], [7.0, 6.09, 24.42], [0.97, 3.65, 24.62], [6.52, 7.71, 24.37], [2.72, 4.9, 25.22], [4.85, 0.81, 25.29], [1.58, 1.17, 25.57], [5.75, 5.35, 25.34], [0.78, 6.1, 25.69], [6.55, 2.22, 25.56], [3.43, 6.81, 27.15], [4.44, 3.56, 26.7], [2.0, 3.85, 27.09], [5.82, 7.9, 27.13], [1.59, 0.11, 27.74], [6.55, 4.14, 27.01], [3.26, 1.47, 27.46], [5.55, 5.63, 28.47], [3.29, 3.14, 27.93], [4.78, 7.13, 28.23], [0.53, 2.1, 28.5], [5.55, 2.83, 29.05], [6.79, 1.95, 29.69], [6.46, 0.4, 30.02], [7.1, 2.77, 31.09], [-0.02, 4.65, 53.06], [4.93, 0.68, 51.44], [0.7, 6.67, 51.52], [2.17, 0.71, 50.04], [6.16, 6.7, 49.67], [3.58, 6.71, 48.25], [-0.0, 0.69, 48.22], [1.07, 6.73, 46.66], [5.18, 4.68, 46.57], [2.57, 0.69, 44.99], [6.27, 6.71, 44.99], [7.37, 0.71, 43.41], [4.07, 6.69, 43.32], [1.46, 6.71, 41.75], [5.16, 0.69, 41.75], [6.26, 6.73, 40.17], [2.96, 4.68, 40.08], [0.34, 0.69, 38.5], [4.05, 6.71, 38.5], [5.15, 0.71, 36.93], [1.84, 6.69, 36.84], [6.66, 6.71, 35.3], [2.95, 0.69, 35.25], [4.11, 6.69, 33.73], [0.67, 4.71, 33.68], [5.46, 0.65, 32.13], [1.93, 6.73, 32.21], [2.61, 0.65, 30.47], [-0.02, 0.64, 53.06], [4.93, 4.7, 51.44], [0.7, 2.65, 51.52], [2.17, 4.72, 50.04], [6.16, 2.69, 49.67], [3.58, 2.69, 48.25], [-0.0, 4.71, 48.22], [1.07, 2.72, 46.66], [5.18, 0.67, 46.57], [2.57, 4.7, 44.99], [6.27, 2.69, 44.99], [7.37, 4.72, 43.41], [4.07, 2.67, 43.32], [1.46, 2.7, 41.75], [5.16, 4.7, 41.75], [6.26, 2.72, 40.17], [2.96, 0.67, 40.08], [0.34, 4.7, 38.5], [4.05, 2.69, 38.5], [5.15, 4.72, 36.93], [1.84, 2.67, 36.84], [6.61, 2.72, 35.25], [2.92, 4.68, 35.27], [4.02, 2.71, 33.63], [0.69, 0.68, 33.6], [5.29, 4.55, 30.79], [1.81, 2.82, 32.04], [2.34, 4.91, 30.4]], "largest_force_eV_per_A": 0.14}, "notes_on_the_results": {"warnings": ["Bi₂Se₃O₁₀'s bare levels, and so the dipole, are those of its partly filled plane, and may be far from a real surface's. So may the line-up, where the crystals hardly bond.", "NaInSe₂'s bare levels, and so the dipole, are those of its partly filled plane, and may be far from a real surface's. So may the line-up, where the crystals hardly bond.", "The joined cell has rearranged, moving an atom of Na in NaInSe₂ by 1.3 Å, and another search could end elsewhere.", "Alone, the slab of Bi₂Se₃O₁₀ has rearranged, moving an atom of O by 1.4 Å. Its bare levels are that slab's, and the work is measured against it.", "The comparison with measurements had no search of the whole zone, and took every spin–orbit shift from r²SCAN, so it doesn't test how the edges of Bi₂Se₃O₁₀ are found here."]}, "run_times": ["structure search with the learned potential PET-MAD and D3 (146 atoms): 625 s on 16 vCPUs (AMD EPYC).", "r²SCAN+rVV10 potentials and edges of a bulk crystal in our DFT code, 2 runs (4 to 30 atoms): 10 to 12 s each on 16 vCPUs (AMD EPYC).", "HSE06 band edges of a bulk crystal in our DFT code (30 atoms): 10 s on 60 vCPUs (AMD EPYC).", "HSE06 band edges of a bulk crystal in our DFT code (4 atoms): 7 s on 16 vCPUs (AMD EPYC).", "r²SCAN+rVV10 relaxation of a slab in our DFT code, 3 runs (56 to 146 atoms): 76 to 660 s each on 16 vCPUs (AMD EPYC, Intel Xeon).", "r²SCAN+rVV10 single point of a slab in our DFT code, 3 runs (56 to 146 atoms): 116 to 358 s each on 16 vCPUs (AMD EPYC, Intel Xeon).", "HSE06 band edges of Bi₂Se₃O₁₀, at listed points and over the zone, in our DFT code (30 atoms): 31 s on 16 vCPUs (Intel Xeon).", "HSE06 band edges of Bi₂Se₃O₁₀ over the zone, without and with spin–orbit coupling, each started from r²SCAN, in our DFT code (30 atoms): 659 s on 16 vCPUs (Intel Xeon).", "HSE06 band edges of NaInSe₂, at listed points and over the zone, in our DFT code (4 atoms): 18 s on 16 vCPUs (AMD EPYC)."]}